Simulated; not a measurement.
{"reaction": "Pt(CH2CHCH2)2 + HBr → Pt(CH2CHCH2)Br + CH3CHCH2", "what": "Protolysis in the gas: the Br of HBr takes the place of CH2CHCH2 on Pt, and that leaves with its H.", "abbreviations": {"CH2CHCH2": "allyl"}, "about": "One reaction of two uncharged molecules in the gas. The first is a precursor for atomic layer or chemical vapour deposition, a fragment of one or the product of its earlier exchanges, and the other a co-reactant, etchant, by-product or radical that it may meet. Such reactions run where doses overlap, and are only analogues of those on a surface. The reaction was listed by rule, so the same pair may react faster in another way, and its molecules may never have been made. Each is taken as a monomer, though some, such as BH3 and many of Al's, dimerise. Formulas show which atoms are joined, and no multiple bonds.", "method": {"program": "PySCF 2.15.1, in Gaussian basis sets with density fitting. Elements beyond Kr have scalar-relativistic core potentials, and lighter ones no relativity.", "search": "The learned potential OrbMol-v2 searched each molecule's shapes, conformers and spins. It sought the path from random guesses with the bonds half made, and by drawing the free molecules together, and followed each saddle down on both sides. Isomers of one complex are taken to interconvert freely.", "structures": "The lowest few forms of each molecule and the lowest path's saddles were relaxed in ωB97X-D3(BJ), in def2-TZVP with def2-SVP on C and H. So were that path's intermediates, and the reactants' complex and the deepest one where the potential binds them by over 34 kJ/mol, in one whole spin. That functional also gave the harmonic vibrations (by finite differences), the dipoles, the Mayer bond orders and the Hirshfeld charges, whose free atoms are spherical, spin-restricted Hartree–Fock ones.", "energies": "Single points on those structures in def2-TZVPD, with no counterpoise correction. ωB97M-V is the main method, and each molecule has the spin that is lowest in it. Open shells are unrestricted, and so is a singlet saddle, pair's complex or molecule with a partly filled d shell, where ωB97X-D3(BJ) finds that lower. Those states were tested for stability only in that functional, from which the others start. The d⁰ molecules of Cr, Ru and Os were tested too, unless a doubt says otherwise, but are taken as open shells only where all four functionals prefer that by 8 kJ/mol or more, since exact exchange favours it. Other singlet molecules are restricted and untested. r²SCAN has no exact exchange, and usually puts barriers too low. Spin–orbit coupling is left out, but for the levels of free O, OH and halogen atoms, which are from separate first-order PBE0 runs in our DFT code.", "CCSD(T)": "On restricted Hartree–Fock orbitals with a frozen core, in def2-TZVPP, plus MP2's change on going to def2-QZVPP. It isn't extrapolated to a complete basis. Transition metals' outer s and p shells, and the d shells of Ga to Br and In to I, are correlated in these valence bases with no counterpoise correction, which overbinds their saddles and complexes (by up to 26 kJ/mol, or 39%, in a few tests in MP2).", "thermal_terms": "Ideal gases at 1 bar, of rigid rotors with unscaled harmonic vibrations, each in one conformer. The entropy of modes under about 100 cm⁻¹ is damped by Grimme's formula. All the methods share these terms.", "rates": "Transition-state theory from the free reactants over each saddle, with Eckart's tunnelling. That is in series with their meeting, as hard spheres 5 Å across, and with the products' parting, by detailed balance with such a meeting (or for a single product, with its falling apart at kT/h). They're forward rates, in the limit of high pressure, with any complex in a steady state. An error of 10 kJ/mol changes one eightfold at 300 °C. The shared entropies' error can be tenfold too, and isn't in the spread."}, "known_errors": ["Against measurements on small molecules, ωB97M-V missed three of our five marks. Its reaction enthalpies are off by 7 kJ/mol on average (8%) in 27 cases with no transition metal, which passed, and by 20 (24%) in 14 with one, which missed. Its 16 rates of abstraction are off threefold on average, which passed. Its 12 other rates are off twentyfold, and their changes between like cases by 106%, which missed. The worst are its only two of transition metals: Ti(NMe2)4 with NH3 is ten million times too slow, for no known reason, and Fe(CO)4 with H2, which changes spin, 20,000 times too fast. Its 20 activation energies are off by 7 kJ/mol (42%), which missed. In that order CCSD(T), which lacks that Ti case, is off by 6%, 16%, elevenfold, eightfold and 21%. Four more cases have no calculated rate. Nearly all the rates are of silanes and germanes, and none is of Mo, W, Ru, Rh or Ir, nor of an exchange between centres, a silylation, an addition to an oxo or a transfer of O.", "In 47 random cases with a rate, most of them small, a separate search from other random starts gave one over ten times higher in 1 (2%), by 300,000 times, and over ten times lower in 2.", "DFT refines only the potential's lowest saddle for a stage, unless that fails. "], "molecules": {"Pt(CH2CHCH2)2": {"spin": "singlet", "reacting_bonds": ["Pt–C 2.11 Å, order 0.43; summed over that group's 3 donor atoms, 1.77"], "charges_e": ["Pt +0.27"], "dipole_D": 0.32, "symmetry_number": 2}, "HBr": {"spin": "singlet", "reacting_bonds": ["H–Br 1.42 Å, order 0.99"], "dipole_D": 0.95, "symmetry_number": 1}, "Pt(CH2CHCH2)Br": {"spin": "singlet", "reacting_bonds": ["Pt–Br 2.36 Å, order 0.95"], "charges_e": ["Pt +0.23"], "dipole_D": 5.49, "symmetry_number": 1}, "CH3CHCH2": {"spin": "singlet", "reacting_bonds": ["H–C 1.10 Å, order 0.96"], "dipole_D": 0.39, "symmetry_number": 1}}, "reaction_enthalpy_at_298_K_kJ_mol": {"ωB97M-V": -37.7, "PBE0-D3(BJ)": -38.6, "r²SCAN-D4": -40.7, "CCSD(T)": -38.6, "range": "3.0 kJ/mol, 8% of their mean size", "signs": "agree"}, "of_which_zero_point_kJ_mol": 9.7, "reaction_entropy_at_298_K_J_mol_K": 53.6, "ωB97M-V_reaction_free_energy_at_1_bar_kJ_mol": {"100 °C": -57.3, "200 °C": -61.8, "300 °C": -66.0, "400 °C": -70.0}, "paths": [{"whole_spin": "singlet", "tries": 224, "path": "The lowest found. A lower one may exist.", "stages": [{"saddle_between": "the reactants' complex and the products' complex, by descents in DFT", "imaginary_mode_cm-1": "1075i", "enthalpy_over_the_free_reactants_at_298_K_kJ_mol": {"ωB97M-V": 57.1, "PW6B95-D3(BJ)": 53.7, "PBE0-D3(BJ)": 42.5, "r²SCAN-D4": 38.5, "CCSD(T)": 58.5, "range": "20.0 kJ/mol, 40% of their mean size", "signs": "agree"}, "of_which_zero_point_kJ_mol": 1.6, "entropy_at_298_K_J_mol_K": -132.8, "parting": ["Pt–C 2.13 Å, order 0.45; summed over that group's 3 donor atoms, 1.46", "H–Br 1.92 Å, order 0.41"], "forming": ["Pt–Br 3.30 Å, order 0.13", "H–C 1.42 Å, order 0.40"], "other_bonds_between_the_two": ["Pt–H 1.93 Å, order 0.20"], "charge_on_the_first_reactants_atoms_e": 0.45, "structure_Å": "Pt 0.00 0.00 0.00; C -0.22 2.08 -0.14; H -0.28 2.34 -1.20; H 0.44 2.72 0.45; C -1.37 1.53 0.51; H -1.49 1.61 1.60; C -2.09 0.53 -0.18; H -2.23 0.60 -1.26; H -2.80 -0.09 0.38; C 2.06 -0.33 -0.72; H 2.85 0.35 -0.40; H 1.88 -0.39 -1.80; C 1.64 -1.34 0.14; H 2.06 -1.39 1.15; C 0.47 -2.18 -0.14; H 0.37 -3.06 0.51; H 0.24 -2.41 -1.18; Br -1.37 -1.72 2.46; H -0.56 -1.70 0.72"}], "lowest_complexes_found": [{"what": "the products' complex", "enthalpy_over_the_free_reactants_at_298_K_kJ_mol": {"ωB97M-V": -135.9, "PW6B95-D3(BJ)": -129.8, "PBE0-D3(BJ)": -135.7, "r²SCAN-D4": -133.7, "range": "6.1 kJ/mol, 5% of their mean size", "signs": "agree"}, "entropy_at_298_K_J_mol_K": -126.1, "parting": ["Pt–C 2.18 Å, order 0.55; summed over that group's 3 donor atoms, 1.06", "H–Br 4.11 Å, order 0.00"], "forming": ["Pt–Br 2.46 Å, order 0.72", "H–C 1.10 Å, order 0.96"], "charge_on_the_first_reactants_atoms_e": 0.3}]}], "rates": {"°C": [100, 200, 300, 400], "log10_rate_constant_cm3_per_molecule_and_s": {"ωB97M-V": [-21.1, -19.4, -18.3, -17.5], "PBE0-D3(BJ)": [-19.0, -17.8, -17.0, -16.3], "r²SCAN-D4": [-18.5, -17.3, -16.6, -16.0], "CCSD(T)": [-21.2, -19.6, -18.4, -17.6], "range": [2.7, 2.3, 1.8, 1.6]}, "ωB97M-V_log10_chance_per_collision": [-11.5, -9.9, -8.8, -8.0], "ωB97M-V_limited_at_300_°C_by": "a saddle", "ωB97M-V_tunnelling_factor_at_the_highest_saddle": [2.3, 1.6, 1.4, 1.3]}, "doubts": ["Some of these results are doubtful; see the notes after them."], "notes_on_the_results": {"doubts": ["Pt(CH2CHCH2)Br didn't converge in PW6B95-D3(BJ)."]}, "run_times": ["search over shapes, conformers and spins, with the learned potential OrbMol-v2, 4 runs (2 to 17 atoms): 14 to 99 s each on 4 vCPUs (AMD EPYC).", "ωB97X-D3(BJ) relaxations and vibrations, and single points in four functionals, in PySCF, 2 runs (10 to 17 atoms): 759 to 776 s each on 8 vCPUs (AMD EPYC).", "ωB97X-D3(BJ) relaxations and vibrations, and single points in four functionals, in PySCF, 2 runs (2 to 9 atoms): 10 to 117 s each on 4 vCPUs (AMD EPYC).", "search for a reaction's path, with the learned potential OrbMol-v2, 2 runs (19 atoms): 769 to 963 s each on 16 vCPUs (AMD EPYC).", "ωB97X-D3(BJ) saddle search and vibrations, and single points in four functionals, in PySCF (19 atoms): 3,318 s on 8 vCPUs (AMD EPYC).", "ωB97X-D3(BJ) relaxation of a complex, its vibrations, and single points in four functionals, in PySCF (19 atoms): 1,311 s on 8 vCPUs (AMD EPYC).", "CCSD(T) in a triple-zeta basis, and MP2 in that and a quadruple-zeta one, in PySCF, 2 runs (17 to 19 atoms): 2,247 to 6,654 s each on 32 vCPUs (Intel Xeon).", "CCSD(T) in a triple-zeta basis, and MP2 in that and a quadruple-zeta one, in PySCF, 2 runs (2 to 9 atoms): 6 to 78 s each on 4 vCPUs (AMD EPYC, Intel Xeon).", "CCSD(T) in a triple-zeta basis, and MP2 in that and a quadruple-zeta one, in PySCF (10 atoms): 1,046 s on 16 vCPUs (AMD EPYC)."]}